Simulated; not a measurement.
{"material": "amorphous Si₇₈Mg₁₅Y₇ oxide", "family": "silicate, aluminate and oxynitride glasses", "design": {"Al": 0, "Mg": 15, "Sr": 0, "La": 0, "Y": 7, "Sc": 0, "Ta": 0, "Ti": 0, "nitrogen": 0}, "nominal_atomic_percent": {"Si": 27.71, "Mg": 5.33, "Y": 2.49, "O": 64.48}, "method": "One small cell of this glass, which a learned potential quenched from the melt. r²SCAN in the DFT code relaxed the atoms without spin, in a cell whose volume the potential had set, and HSE06 was run on the result. A gap lies between a cell's highest filled and lowest empty levels at Γ, so tail and defect states count. The formation energy is from the elements' crystals and O₂ and N₂ molecules, with no correction. The quench is many orders of magnitude faster than any real melt's, and the glass has no hydrogen or pores, so a deposited film may be denser or lighter. This composition may crystallise or unmix when it is really melted.", "check_against_measurements": "None of these values has been checked against measurements.", "atoms_in_the_cell": {"Mg": 4, "O": 51, "Si": 22, "Y": 2}, "shows_crystalline_order": false, "formation_energy_ev_per_atom": -2.966, "r2scan_gap_ev": 4.42, "hse06_gap_ev": 5.472, "relaxation": {"converged": true, "steps": 8, "energy_change_ev": -0.144, "largest_force_left_ev_per_angstrom": 0.056}, "structure_from_the_learned_potential": {"cubic_cell_side_angstrom": 10.461, "positions_angstrom": {"Mg": [[5.104, 0.218, 7.65], [9.491, 5.128, 4.03], [3.068, 1.828, 9.705], [5.018, 2.986, 7.486]], "O": [[8.365, 6.582, 3.137], [5.257, 3.607, 0.234], [1.975, 7.719, 5.179], [6.185, 4.43, 7.156], [7.681, 9.277, 1.66], [6.151, 6.54, 9.214], [8.55, 2.68, 9.565], [3.55, 0.072, 8.874], [7.98, 3.871, 5.146], [6.409, 5.162, 2.681], [10.348, 3.411, 4.745], [0.454, 9.971, 5.569], [2.977, 10.148, 5.422], [2.531, 3.93, 0.398], [9.994, 5.117, 1.956], [3.846, 1.357, 3.637], [4.596, 1.487, 6.253], [5.387, 3.881, 4.734], [1.492, 2.947, 2.838], [2.442, 10.231, 1.96], [10.242, 10.366, 1.493], [8.406, 5.218, 8.604], [6.029, 7.79, 3.11], [9.469, 3.151, 7.22], [1.818, 5.914, 7.048], [9.07, 9.629, 3.788], [0.238, 4.162, 9.367], [5.444, 8.243, 0.581], [6.832, 1.294, 0.357], [8.367, 7.887, 8.638], [1.363, 1.38, 0.115], [6.079, 2.588, 2.496], [6.25, 1.712, 8.358], [8.922, 1.287, 5.363], [8.529, 9.394, 6.44], [9.953, 7.902, 1.77], [3.353, 3.219, 8.397], [6.687, 6.141, 5.102], [4.046, 5.946, 0.18], [5.17, 10.045, 2.387], [8.289, 0.089, 8.848], [1.964, 4.985, 4.591], [4.041, 4.339, 2.456], [2.227, 2.362, 5.355], [6.239, 9.204, 7.771], [10.238, 6.253, 5.312], [8.189, 6.447, 0.424], [4.215, 1.445, 0.986], [3.677, 7.857, 9.092], [1.605, 9.229, 10.155], [1.865, 8.969, 7.537]], "Si": [[9.266, 3.858, 8.672], [6.131, 8.869, 1.9], [7.778, 6.535, 9.298], [3.421, 1.246, 5.203], [9.225, 9.312, 2.205], [3.85, 0.483, 2.302], [6.552, 4.605, 5.667], [4.888, 7.193, 9.962], [9.35, 10.152, 5.296], [1.518, 3.428, 4.349], [1.341, 6.22, 5.559], [5.451, 3.939, 3.142], [7.814, 9.254, 7.907], [1.269, 10.385, 0.805], [3.973, 4.462, 0.843], [9.151, 2.833, 5.69], [9.181, 6.482, 1.682], [2.684, 9.166, 8.914], [7.492, 1.428, 9.321], [6.798, 6.468, 3.54], [1.804, 9.149, 5.923], [5.687, 2.21, 0.978]], "Y": [[2.262, 4.925, 8.776], [0.513, 3.258, 1.014]]}}, "structure_relaxed_by_dft": {"cubic_cell_side_angstrom": 10.461, "positions_angstrom": {"Mg": [[5.071, 0.202, 7.616], [9.522, 5.137, 4.069], [3.04, 1.848, 9.672], [5.006, 2.985, 7.472]], "O": [[8.354, 6.515, 3.139], [5.229, 3.63, 0.218], [1.995, 7.726, 5.132], [6.276, 4.335, 7.152], [7.723, 9.28, 1.657], [6.158, 6.531, 9.237], [8.489, 2.72, 9.515], [3.51, 0.098, 8.846], [7.992, 3.837, 5.073], [6.215, 5.349, 2.704], [10.368, 3.411, 4.733], [0.438, 9.906, 5.657], [2.954, 10.173, 5.486], [2.498, 3.906, 0.346], [9.995, 5.075, 1.972], [3.829, 1.32, 3.637], [4.605, 1.505, 6.226], [5.371, 3.943, 4.737], [1.466, 2.875, 2.817], [2.48, 10.204, 1.916], [10.273, 10.319, 1.519], [8.435, 5.266, 8.558], [6.142, 7.94, 3.295], [9.438, 3.177, 7.178], [1.911, 5.836, 6.936], [9.101, 9.576, 3.815], [0.21, 4.139, 9.335], [5.504, 8.109, 0.725], [6.855, 1.36, 0.394], [8.357, 7.922, 8.673], [1.353, 1.357, 0.115], [6.101, 2.714, 2.497], [6.158, 1.692, 8.405], [8.962, 1.259, 5.366], [8.46, 9.39, 6.45], [9.961, 7.849, 1.805], [3.343, 3.236, 8.366], [6.761, 6.126, 5.17], [4.006, 5.93, 0.146], [5.209, 10.082, 2.346], [8.242, 0.117, 8.846], [1.921, 4.994, 4.465], [3.966, 4.301, 2.429], [2.262, 2.406, 5.339], [6.197, 9.192, 7.808], [10.258, 6.293, 5.314], [8.222, 6.416, 0.41], [4.216, 1.497, 1.005], [3.747, 7.922, 9.166], [1.593, 9.211, 10.136], [1.935, 8.854, 7.54]], "Si": [[9.24, 3.872, 8.626], [6.18, 8.875, 1.97], [7.787, 6.549, 9.293], [3.412, 1.25, 5.209], [9.258, 9.265, 2.236], [3.858, 0.49, 2.278], [6.591, 4.573, 5.661], [4.909, 7.183, 10.015], [9.346, 10.116, 5.335], [1.526, 3.423, 4.304], [1.367, 6.223, 5.486], [5.389, 4.028, 3.144], [7.763, 9.263, 7.929], [1.281, 10.359, 0.792], [3.926, 4.453, 0.82], [9.168, 2.82, 5.648], [9.178, 6.434, 1.696], [2.701, 9.171, 8.923], [7.446, 1.452, 9.312], [6.808, 6.537, 3.62], [1.818, 9.113, 5.939], [5.691, 2.267, 0.996]], "Y": [[2.231, 4.927, 8.717], [0.518, 3.245, 0.994]]}}, "run_times": ["a learned potential's quench at 7 K/ps in LAMMPS, 4 melts to a run, 4 runs (400 to 402 atoms): 3,198 to 3,326 s each on 4 vCPUs (AMD EPYC).", "a learned potential's quench of 6 small cells in LAMMPS (79 atoms): 176 s on 4 vCPUs (AMD EPYC).", "r²SCAN relaxation, 6 runs (79 to 81 atoms): 30 to 92 s each on 16 vCPUs (Intel Xeon).", "r²SCAN single point, 6 runs (79 to 81 atoms): 7 to 15 s each on 16 vCPUs (AMD EPYC, Intel Xeon).", "HSE06 single point, 6 runs (79 to 81 atoms): 22 to 43 s each on 16 vCPUs (Intel Xeon)."]}